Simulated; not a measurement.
{"formula": "Ba2YAlO5", "space_group": "P2_1/c", "property": "effective masses", "method": {"name": "r²SCAN without spin–orbit coupling or phonons, as the bare bands' conductivity masses, averaged over each edge's carriers at 300 K", "program": "The DFT code and BoltzTraP2 26.3.1", "known_error": "We have no test on bands as narrow as its holes', whose masses depend strongly on the functional, and whose real carriers often hop as small polarons, while in our tests the electrons' masses of 12 semiconductors were 8% off HSE06's."}, "notes": ["A carrier's mass is the harmonic mean over directions.", "The distance to the next band is the least at one k-point, among the states within 0.1 eV of the edge.", "Coordinates of k are in the reciprocal axes of the conventional cell.", "The remaining notes are on the crystal's structure and ground state.", "The gap in r²SCAN is typically 20 to 30% too narrow, by our tests."], "values": {"electron_mass_mₑ": 0.64, "electron_masses_by_direction_mₑ": {"at 7° from a": 0.45, "along b": 0.78, "at 7° from the normal to the ab plane": 0.84}, "electron_density_of_states_mass_mₑ": 0.63, "effective_density_of_conduction_states_at_300_K_per_cm3": 1.3e+19, "conduction_bottom_at": "Γ", "distance_to_the_next_conduction_band_eV": 0.3, "hole_mass_mₑ": 5.6, "hole_masses_by_direction_mₑ": {"along b": 2.5, "at 5° from c": 9.9, "at 5° from the normal to the bc plane": 26}, "hole_density_of_states_mass_mₑ": 8.3, "effective_density_of_valence_states_at_300_K_per_cm3": 6e+20, "valence_top_at": "zone-boundary point k = (0.5, 0, 0)", "distance_to_the_next_valence_band_eV": 0.0}, "structure": {"cell": {"a": 7.654, "b": 6.026, "c": 14.532, "beta": 120.25}, "sites": [["Ba", "4e", 0.1195, 0.2461, 0.1231], ["Ba", "4e", 0.3658, 0.7443, 0.3496], ["Y", "4e", 0.1397, 0.2494, 0.874], ["Al", "4e", 0.3365, 0.74, 0.082], ["O", "4e", 0.0185, 0.534, 0.7669], ["O", "4e", 0.172, 0.739, 0.6341], ["O", "4e", 0.2595, 0.5442, 0.4858], ["O", "4e", 0.2823, 0.0202, 0.516], ["O", "4e", 0.4008, 0.2398, 0.8292]], "relaxed_in": "r²SCAN", "starting_structure": "a guess, made by putting other elements into another crystal's structure, and relaxing or resizing it with learned potentials"}, "ground_state": {"method": "r²SCAN", "program": "dft", "energy_above_hull_meV_per_atom": 0, "magnetic_order": "none"}, "notes_on_the_results": {"notes": ["The valence band comes within 0.02 eV of its top at Γ too."]}, "run_times": {"this_property": ["r²SCAN single point with band energies, 6 runs (36 atoms, 18 k-points): from 12 s (bands at 12 k-points) to 1.8 min (bands at 267 k-points) on 16 vCPUs (AMD EPYC), summing to 6.0 min.", "BoltzTraP2, band interpolation and Boltzmann transport (36 atoms, 16 bands, 478 irreducible k-points): 22 s on 4 vCPUs (AMD EPYC).", "Together these used 97 vCPU-minutes."]}}